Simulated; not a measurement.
{"series": "Wet etching by OH⁻, with 1 further water molecule: M(OH)₂(H₂O)–PH₂", "what_changes": "the element M", "about": "These values are gathered from the members' own records, and the series may have further members that aren't given here. A pair of members is compared in the methods that have both. The methods disagree on it if two put it in opposite orders, each by more than any stated margin, and it's otherwise too close to tell if one is within that margin. Signs are counted likewise. A percentage is null where the mean size is within the margin. Agreement between methods doesn't show that they're right.", "quantities": [{"quantity": "the free-energy barrier at 25 °C, in kJ/mol, as the largest rise from the separate reactants, their complex or an intermediate", "methods_and_checks": ["Each cluster is a free molecule, whose name gives the bond that breaks after a dash, or as atoms 1 and 2 of its SMILES, and one step's rate isn't a film's etch rate. The functionals' values are def2-TZVPD single points by PySCF 2.15.1, in SMD water unless another continuum is named, on B3LYP-D4's structures, which a learned potential proposed, and with B3LYP-D4's vibrations. Any CCSD(T) is Psi4 1.11's DLPNO, with MP2's correction to the basis limit and ωB97M-V's solvation. The separate reactants are the cluster alone, and the etchant with its waters, each at 1 mol/L but for water, which is pure. Every method's barrier is along the path whose top is the lowest found by ωB97M-V, though it may start from a minimum beside that path, and every method's highest free energy is on that same path, which needn't be the lowest by the other methods. These calculations missed their check against measurements. ωB97M-V's barriers are 13 kJ/mol (17%) off on average for molecules in water, and order 49 of 53 clearly different pairs rightly, but its differences are about as far off as the measured ones are large. Against films' etch rates it's 27 kJ/mol (30%) off for Si, Ge and their compounds, and 44 (54%) too low for metals' oxides. It orders only 24 of 35 clear pairs of films rightly, and wrongly makes nitride faster than silica in dilute HF, and Ge slower than Si in H₂O₂.", "A metal starts with at most four neighbours here, fewer than it has in many solids, and so may react far more easily than its film. Its levels include its uptake of water, which is taken to be fast, so they aren't like for like with a nonmetal's. It can take up only the case's own few waters, which it shares with any second metal, so it may still have too few.", "The continuum alone hydrates a small ion too weakly, so with few waters the separate reactants lie too high, by tens of kJ/mol where there are none, and the levels above them are too low. The barrier can still be much higher, with so little water to carry a proton or hydrate the group that leaves.", "Water's own path also runs in such a bath, so a barrier above water's doesn't mean that this etchant slows the step."], "members": [{"member": "Ga(OH)₂(H₂O)–PH₂", "note": "Hydrolysis.", "ωB97M-V": 99.4, "PBE0-D3(BJ)": 102.3, "r²SCAN-D4": 98.6, "LC-ωPBE-D3(BJ)": 107.4, "CCSD(T)": 105.3, "ωB97M-V in C-PCM": 99.9}, {"member": "In(OH)₂(H₂O)–PH₂", "note": "Hydrolysis. Its record lists a doubt.", "ωB97M-V": 104.4, "PBE0-D3(BJ)": 113.0, "r²SCAN-D4": 103.9, "LC-ωPBE-D3(BJ)": 108.6, "CCSD(T)": 106.5, "ωB97M-V in C-PCM": 112.1}], "agreement": {"margin": 4.0, "all methods": {"on_each_member's_sign": {"agree": 2, "disagree": 0}, "on_each_pair's_order": {"agree": 0, "disagree": 0, "too_close_to_tell": 1}}, "PBE0-D3(BJ) against ωB97M-V": {"on_each_member's_sign": {"agree": 2, "disagree": 0}, "on_each_pair's_order": {"agree": 1, "disagree": 0}, "mean_difference": 5.75, "mean_absolute_difference_as_percent_of_the_mean_size": 5.6, "mean_absolute_difference_in_changes_between_members_as_percent_of_their_mean_size": 114.0}, "r²SCAN-D4 against ωB97M-V": {"on_each_member's_sign": {"agree": 2, "disagree": 0}, "on_each_pair's_order": {"agree": 1, "disagree": 0}, "mean_difference": -0.65, "mean_absolute_difference_as_percent_of_the_mean_size": 0.6, "mean_absolute_difference_in_changes_between_members_as_percent_of_their_mean_size": 6.0}, "LC-ωPBE-D3(BJ) against ωB97M-V": {"on_each_member's_sign": {"agree": 2, "disagree": 0}, "on_each_pair's_order": {"agree": 0, "disagree": 0, "too_close_to_tell": 1}, "mean_difference": 6.1, "mean_absolute_difference_as_percent_of_the_mean_size": 6.0, "mean_absolute_difference_in_changes_between_members_as_percent_of_their_mean_size": 76.0}, "CCSD(T) against ωB97M-V": {"on_each_member's_sign": {"agree": 2, "disagree": 0}, "on_each_pair's_order": {"agree": 0, "disagree": 0, "too_close_to_tell": 1}, "mean_difference": 4.0, "mean_absolute_difference_as_percent_of_the_mean_size": 3.9, "mean_absolute_difference_in_changes_between_members_as_percent_of_their_mean_size": 76.0}, "ωB97M-V in C-PCM against ωB97M-V": {"on_each_member's_sign": {"agree": 2, "disagree": 0}, "on_each_pair's_order": {"agree": 1, "disagree": 0}, "mean_difference": 4.1, "mean_absolute_difference_as_percent_of_the_mean_size": 4.0, "mean_absolute_difference_in_changes_between_members_as_percent_of_their_mean_size": 144.0}}}, {"quantity": "the path's highest free energy above the separate reactants at 25 °C, in kJ/mol", "methods_and_checks": ["Each cluster is a free molecule, whose name gives the bond that breaks after a dash, or as atoms 1 and 2 of its SMILES, and one step's rate isn't a film's etch rate. The functionals' values are def2-TZVPD single points by PySCF 2.15.1, in SMD water unless another continuum is named, on B3LYP-D4's structures, which a learned potential proposed, and with B3LYP-D4's vibrations. Any CCSD(T) is Psi4 1.11's DLPNO, with MP2's correction to the basis limit and ωB97M-V's solvation. The separate reactants are the cluster alone, and the etchant with its waters, each at 1 mol/L but for water, which is pure. Every method's barrier is along the path whose top is the lowest found by ωB97M-V, though it may start from a minimum beside that path, and every method's highest free energy is on that same path, which needn't be the lowest by the other methods. These calculations missed their check against measurements. ωB97M-V's barriers are 13 kJ/mol (17%) off on average for molecules in water, and order 49 of 53 clearly different pairs rightly, but its differences are about as far off as the measured ones are large. Against films' etch rates it's 27 kJ/mol (30%) off for Si, Ge and their compounds, and 44 (54%) too low for metals' oxides. It orders only 24 of 35 clear pairs of films rightly, and wrongly makes nitride faster than silica in dilute HF, and Ge slower than Si in H₂O₂.", "A metal starts with at most four neighbours here, fewer than it has in many solids, and so may react far more easily than its film. Its levels include its uptake of water, which is taken to be fast, so they aren't like for like with a nonmetal's. It can take up only the case's own few waters, which it shares with any second metal, so it may still have too few.", "The continuum alone hydrates a small ion too weakly, so with few waters the separate reactants lie too high, by tens of kJ/mol where there are none, and the levels above them are too low. The barrier can still be much higher, with so little water to carry a proton or hydrate the group that leaves.", "Water's own path also runs in such a bath, so a barrier above water's doesn't mean that this etchant slows the step."], "members": [{"member": "Ga(OH)₂(H₂O)–PH₂", "ωB97M-V": 24.9, "PBE0-D3(BJ)": 25.6, "r²SCAN-D4": 19.2, "LC-ωPBE-D3(BJ)": 34.2, "CCSD(T)": 27.6, "ωB97M-V in C-PCM": -2.6}, {"member": "In(OH)₂(H₂O)–PH₂", "ωB97M-V": 51.0, "PBE0-D3(BJ)": 58.8, "r²SCAN-D4": 45.1, "LC-ωPBE-D3(BJ)": 58.5, "CCSD(T)": 49.7, "ωB97M-V in C-PCM": 27.2}], "agreement": {"margin": 4.0, "all methods": {"on_each_member's_sign": {"agree": 1, "disagree": 0, "too_close_to_tell": 1}, "on_each_pair's_order": {"agree": 1, "disagree": 0}}, "PBE0-D3(BJ) against ωB97M-V": {"on_each_member's_sign": {"agree": 2, "disagree": 0}, "on_each_pair's_order": {"agree": 1, "disagree": 0}, "mean_difference": 4.25, "mean_absolute_difference_as_percent_of_the_mean_size": 11.2, "mean_absolute_difference_in_changes_between_members_as_percent_of_their_mean_size": 27.2}, "r²SCAN-D4 against ωB97M-V": {"on_each_member's_sign": {"agree": 2, "disagree": 0}, "on_each_pair's_order": {"agree": 1, "disagree": 0}, "mean_difference": -5.8, "mean_absolute_difference_as_percent_of_the_mean_size": 15.3, "mean_absolute_difference_in_changes_between_members_as_percent_of_their_mean_size": 0.8}, "LC-ωPBE-D3(BJ) against ωB97M-V": {"on_each_member's_sign": {"agree": 2, "disagree": 0}, "on_each_pair's_order": {"agree": 1, "disagree": 0}, "mean_difference": 8.4, "mean_absolute_difference_as_percent_of_the_mean_size": 22.1, "mean_absolute_difference_in_changes_between_members_as_percent_of_their_mean_size": 6.9}, "CCSD(T) against ωB97M-V": {"on_each_member's_sign": {"agree": 2, "disagree": 0}, "on_each_pair's_order": {"agree": 1, "disagree": 0}, "mean_difference": 0.7, "mean_absolute_difference_as_percent_of_the_mean_size": 5.3, "mean_absolute_difference_in_changes_between_members_as_percent_of_their_mean_size": 15.3}, "ωB97M-V in C-PCM against ωB97M-V": {"on_each_member's_sign": {"agree": 1, "disagree": 0, "too_close_to_tell": 1}, "on_each_pair's_order": {"agree": 1, "disagree": 0}, "mean_difference": -25.6, "mean_absolute_difference_as_percent_of_the_mean_size": 67.6, "mean_absolute_difference_in_changes_between_members_as_percent_of_their_mean_size": 14.2}}}]}